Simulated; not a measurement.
{"series": "4 layers of WS₂, stacked as AbA BcB AbA BcB", "what_changes": "the vertical field", "about": "These values are gathered from the members' own records, and the series may have further members that aren't given here. A pair of members is compared in the methods that have both. The methods disagree on it if two put it in opposite orders, each by more than any stated margin, and it's otherwise too close to tell if one is within that margin. Signs are counted likewise. A percentage is null where the mean size is within the margin. Agreement between methods doesn't show that they're right.", "quantities": [{"quantity": "the gap in the stack, in eV", "methods_and_checks": ["Plane-wave PAW DFT in VASP, for free-standing layers with static nuclei, each in its method's own structure. Any values in HSE06 or the RPA are instead single points on the r²SCAN+rVV10 structures. Each layer's type of structure is assumed, and it may never have been made in that form. A stacking's letters are its planes' sites from the bottom, with capitals for the anions and a space between layers. A step is the electrostatic potential in the vacuum above less that below. The response to a field wasn't checked against measurements. The atoms are held."], "members": [{"member": "−2 V/nm", "r²SCAN+rVV10": 0.917, "rev-vdW-DF2": 0.915, "LDA": 0.854, "HSE06": 1.281}, {"member": "−1 V/nm", "r²SCAN+rVV10": 1.172, "rev-vdW-DF2": 1.062, "LDA": 0.963}, {"member": "−0.4 V/nm", "r²SCAN+rVV10": 1.29, "rev-vdW-DF2": 1.116, "LDA": 1.002}, {"member": "0 V/nm", "r²SCAN+rVV10": 1.307, "rev-vdW-DF2": 1.129, "LDA": 1.012, "HSE06": 1.721}, {"member": "+0.4 V/nm", "r²SCAN+rVV10": 1.257, "rev-vdW-DF2": 1.121, "LDA": 1.008}, {"member": "+1 V/nm", "r²SCAN+rVV10": 1.127, "rev-vdW-DF2": 1.065, "LDA": 0.97}, {"member": "+2 V/nm", "r²SCAN+rVV10": 0.868, "rev-vdW-DF2": 0.892, "LDA": 0.83, "HSE06": 1.235}], "agreement": {"margin": 0.003, "all methods": {"on_each_member's_sign": {"agree": 7, "disagree": 0}, "on_each_pair's_order": {"agree": 19, "disagree": 2}}, "rev-vdW-DF2 against r²SCAN+rVV10": {"on_each_member's_sign": {"agree": 7, "disagree": 0}, "on_each_pair's_order": {"agree": 19, "disagree": 1, "too_close_to_tell": 1}, "mean_difference": -0.0911, "mean_absolute_difference_as_percent_of_the_mean_size": 8.6, "mean_absolute_difference_in_changes_between_members_as_percent_of_their_mean_size": 46.7}, "LDA against r²SCAN+rVV10": {"on_each_member's_sign": {"agree": 7, "disagree": 0}, "on_each_pair's_order": {"agree": 19, "disagree": 2}, "mean_difference": -0.186, "mean_absolute_difference_as_percent_of_the_mean_size": 16.4, "mean_absolute_difference_in_changes_between_members_as_percent_of_their_mean_size": 59.9}, "HSE06 against r²SCAN+rVV10": {"on_each_member's_sign": {"agree": 3, "disagree": 0}, "on_each_pair's_order": {"agree": 3, "disagree": 0}, "mean_difference": 0.382, "mean_absolute_difference_as_percent_of_the_mean_size": 37.0, "mean_absolute_difference_in_changes_between_members_as_percent_of_their_mean_size": 11.4}}}]}